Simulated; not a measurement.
{"series": "Wet etching by HF with HCl, with 3 further water molecules: MH₂ with two M′H₃ groups, one of which leaves", "what_changes": "the elements M and M′", "about": "These values are gathered from the members' own records, and the series may have further members that aren't given here. A pair of members is compared in the methods that have both. The methods disagree on it if two put it in opposite orders, each by more than any stated margin, and it's otherwise too close to tell if one is within that margin. Signs are counted likewise. A percentage is null where the mean size is within the margin. Agreement between methods doesn't show that they're right.", "quantities": [{"quantity": "the free-energy barrier at 25 °C, in kJ/mol, as the largest rise from the separate reactants, their complex or an intermediate", "methods_and_checks": ["Each cluster is a free molecule, whose name gives the bond that breaks after a dash, or as atoms 1 and 2 of its SMILES, and one step's rate isn't a film's etch rate. The functionals' values are def2-TZVPD single points by PySCF 2.15.1, in SMD water unless another continuum is named, on B3LYP-D4's structures, which a learned potential proposed, and with B3LYP-D4's vibrations. Any CCSD(T) is Psi4 1.11's DLPNO, with MP2's correction to the basis limit and ωB97M-V's solvation. The separate reactants are the cluster alone, and the etchant with its waters, each at 1 mol/L but for water, which is pure. Every method's barrier is along the path whose top is the lowest found by ωB97M-V, though it may start from a minimum beside that path, and every method's highest free energy is on that same path, which needn't be the lowest by the other methods. These calculations missed their check against measurements. ωB97M-V's barriers are 13 kJ/mol (17%) off on average for molecules in water, and order 49 of 53 clearly different pairs rightly, but its differences are about as far off as the measured ones are large. Against films' etch rates it's 27 kJ/mol (30%) off for Si, Ge and their compounds, and 44 (54%) too low for metals' oxides. It orders only 24 of 35 clear pairs of films rightly, and wrongly makes nitride faster than silica in dilute HF, and Ge slower than Si in H₂O₂.", "The etchant's parts start together, and the cost of bringing them together from a dilute bath is left out."], "members": [{"member": "SiH₂(SiH₃)–SiH₃", "note": "Direct. Its zero leaves out the coming together of Cl⁻, H₃O⁺ and HF from a dilute bath, whose free energy is +45 kJ/mol by ωB97M-V at 1 mol/L, from three waters round each. Its record lists a doubt.", "ωB97M-V": 132.5, "PBE0-D3(BJ)": 135.5, "r²SCAN-D4": 133.1, "LC-ωPBE-D3(BJ)": 145.0, "CCSD(T)": 143.9, "ωB97M-V in C-PCM": 145.7}, {"member": "SiH₂(GeH₃)–GeH₃", "note": "Direct. Its zero leaves out the coming together of Cl⁻, H₃O⁺ and HF from a dilute bath, whose free energy is +45 kJ/mol by ωB97M-V at 1 mol/L, from three waters round each.", "ωB97M-V": 116.1, "PBE0-D3(BJ)": 119.9, "r²SCAN-D4": 116.6, "LC-ωPBE-D3(BJ)": 130.1, "ωB97M-V in C-PCM": 137.7}, {"member": "GeH₂(SiH₃)–SiH₃", "note": "Direct. Its zero leaves out the coming together of Cl⁻, H₃O⁺ and HF from a dilute bath, whose free energy is +45 kJ/mol by ωB97M-V at 1 mol/L, from three waters round each.", "ωB97M-V": 172.9, "PBE0-D3(BJ)": 170.7, "r²SCAN-D4": 163.7, "LC-ωPBE-D3(BJ)": 178.8, "ωB97M-V in C-PCM": 172.2}, {"member": "GeH₂(GeH₃)–GeH₃", "note": "Direct. Its zero leaves out the coming together of Cl⁻, H₃O⁺ and HF from a dilute bath, whose free energy is +45 kJ/mol by ωB97M-V at 1 mol/L, from three waters round each.", "ωB97M-V": 162.7, "PBE0-D3(BJ)": 161.2, "r²SCAN-D4": 153.8, "LC-ωPBE-D3(BJ)": 172.2, "ωB97M-V in C-PCM": 173.8}], "agreement": {"margin": 4.0, "all methods": {"on_each_member's_sign": {"agree": 4, "disagree": 0}, "on_each_pair's_order": {"agree": 5, "disagree": 0, "too_close_to_tell": 1}}, "PBE0-D3(BJ) against ωB97M-V": {"on_each_member's_sign": {"agree": 4, "disagree": 0}, "on_each_pair's_order": {"agree": 6, "disagree": 0}, "mean_difference": 0.775, "mean_absolute_difference_as_percent_of_the_mean_size": 1.8, "mean_absolute_difference_in_changes_between_members_as_percent_of_their_mean_size": 11.2}, "r²SCAN-D4 against ωB97M-V": {"on_each_member's_sign": {"agree": 4, "disagree": 0}, "on_each_pair's_order": {"agree": 6, "disagree": 0}, "mean_difference": -4.25, "mean_absolute_difference_as_percent_of_the_mean_size": 3.3, "mean_absolute_difference_in_changes_between_members_as_percent_of_their_mean_size": 19.3}, "LC-ωPBE-D3(BJ) against ωB97M-V": {"on_each_member's_sign": {"agree": 4, "disagree": 0}, "on_each_pair's_order": {"agree": 6, "disagree": 0}, "mean_difference": 10.5, "mean_absolute_difference_as_percent_of_the_mean_size": 7.2, "mean_absolute_difference_in_changes_between_members_as_percent_of_their_mean_size": 13.6}, "ωB97M-V in C-PCM against ωB97M-V": {"on_each_member's_sign": {"agree": 4, "disagree": 0}, "on_each_pair's_order": {"agree": 5, "disagree": 0, "too_close_to_tell": 1}, "mean_difference": 11.3, "mean_absolute_difference_as_percent_of_the_mean_size": 8.0, "mean_absolute_difference_in_changes_between_members_as_percent_of_their_mean_size": 34.4}}}, {"quantity": "the path's highest free energy above the separate reactants at 25 °C, in kJ/mol", "methods_and_checks": ["Each cluster is a free molecule, whose name gives the bond that breaks after a dash, or as atoms 1 and 2 of its SMILES, and one step's rate isn't a film's etch rate. The functionals' values are def2-TZVPD single points by PySCF 2.15.1, in SMD water unless another continuum is named, on B3LYP-D4's structures, which a learned potential proposed, and with B3LYP-D4's vibrations. Any CCSD(T) is Psi4 1.11's DLPNO, with MP2's correction to the basis limit and ωB97M-V's solvation. The separate reactants are the cluster alone, and the etchant with its waters, each at 1 mol/L but for water, which is pure. Every method's barrier is along the path whose top is the lowest found by ωB97M-V, though it may start from a minimum beside that path, and every method's highest free energy is on that same path, which needn't be the lowest by the other methods. These calculations missed their check against measurements. ωB97M-V's barriers are 13 kJ/mol (17%) off on average for molecules in water, and order 49 of 53 clearly different pairs rightly, but its differences are about as far off as the measured ones are large. Against films' etch rates it's 27 kJ/mol (30%) off for Si, Ge and their compounds, and 44 (54%) too low for metals' oxides. It orders only 24 of 35 clear pairs of films rightly, and wrongly makes nitride faster than silica in dilute HF, and Ge slower than Si in H₂O₂.", "The etchant's parts start together, and the cost of bringing them together from a dilute bath is left out."], "members": [{"member": "SiH₂(SiH₃)–SiH₃", "ωB97M-V": 132.5, "PBE0-D3(BJ)": 135.5, "r²SCAN-D4": 133.1, "LC-ωPBE-D3(BJ)": 145.0, "CCSD(T)": 143.9, "ωB97M-V in C-PCM": 145.7}, {"member": "SiH₂(GeH₃)–GeH₃", "ωB97M-V": 116.1, "PBE0-D3(BJ)": 119.9, "r²SCAN-D4": 116.6, "LC-ωPBE-D3(BJ)": 130.1, "ωB97M-V in C-PCM": 137.7}, {"member": "GeH₂(SiH₃)–SiH₃", "ωB97M-V": 172.9, "PBE0-D3(BJ)": 170.7, "r²SCAN-D4": 163.7, "LC-ωPBE-D3(BJ)": 178.8, "ωB97M-V in C-PCM": 172.2}, {"member": "GeH₂(GeH₃)–GeH₃", "ωB97M-V": 162.7, "PBE0-D3(BJ)": 161.2, "r²SCAN-D4": 153.8, "LC-ωPBE-D3(BJ)": 172.2, "ωB97M-V in C-PCM": 173.8}], "agreement": {"margin": 4.0, "all methods": {"on_each_member's_sign": {"agree": 4, "disagree": 0}, "on_each_pair's_order": {"agree": 5, "disagree": 0, "too_close_to_tell": 1}}, "PBE0-D3(BJ) against ωB97M-V": {"on_each_member's_sign": {"agree": 4, "disagree": 0}, "on_each_pair's_order": {"agree": 6, "disagree": 0}, "mean_difference": 0.775, "mean_absolute_difference_as_percent_of_the_mean_size": 1.8, "mean_absolute_difference_in_changes_between_members_as_percent_of_their_mean_size": 11.2}, "r²SCAN-D4 against ωB97M-V": {"on_each_member's_sign": {"agree": 4, "disagree": 0}, "on_each_pair's_order": {"agree": 6, "disagree": 0}, "mean_difference": -4.25, "mean_absolute_difference_as_percent_of_the_mean_size": 3.3, "mean_absolute_difference_in_changes_between_members_as_percent_of_their_mean_size": 19.3}, "LC-ωPBE-D3(BJ) against ωB97M-V": {"on_each_member's_sign": {"agree": 4, "disagree": 0}, "on_each_pair's_order": {"agree": 6, "disagree": 0}, "mean_difference": 10.5, "mean_absolute_difference_as_percent_of_the_mean_size": 7.2, "mean_absolute_difference_in_changes_between_members_as_percent_of_their_mean_size": 13.6}, "ωB97M-V in C-PCM against ωB97M-V": {"on_each_member's_sign": {"agree": 4, "disagree": 0}, "on_each_pair's_order": {"agree": 5, "disagree": 0, "too_close_to_tell": 1}, "mean_difference": 11.3, "mean_absolute_difference_as_percent_of_the_mean_size": 8.0, "mean_absolute_difference_in_changes_between_members_as_percent_of_their_mean_size": 34.4}}}]}